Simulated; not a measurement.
{"series": "Thermal ALD on TaSi₂(10-12) with SiHCl3 and then H2", "what_changes": "the metal's precursor", "about": "These values are gathered from the members' own records, and the series may have further members that aren't given here. A pair of members is compared in the methods that have both. The methods disagree on it if two put it in opposite orders, each by more than any stated margin, and it's otherwise too close to tell if one is within that margin. Signs are counted likewise. A percentage is null where the mean size is within the margin. Agreement between methods doesn't show that they're right.", "quantities": [{"quantity": "the lowest temperature at which the precursor by itself goes on depositing its metal, or a carbide, nitride, oxide or phosphide of it, in K", "methods_and_checks": ["Our own mean-field simulations of thermal ALD on one face of the film, every 25 °C from 50 to 650 °C, with rate constants from plane-wave DFT: rev-vdW-DF2's structures and vibrations, and each functional's single points. Doses are 10 Pa of the precursor for 2 s and 100 Pa of each co-reactant for 10 s. optB88-vdW is close kin to rev-vdW-DF2, and RPBE has no dispersion, which can give a molecule a false barrier to landing. The model has only the film's own surface and buries free carbon only where a quantity says so, so it can miss the decomposition that ends a real window. It assumes that by-products never return, so that an uphill cycle can run, that a dose of Si or B limits itself, and that just one layer of a compound film can react in a cycle, and mixes freely. It also assumes that H and a co-reactant's own species don't crowd the precursor's, though in DFT's layers they do. Many windows rest on that, so a note gives rev-vdW-DF2's value with shared crowding where it differs. Each cycle has its own list of steps, whose choice can change a carbon-bearing precursor's growth hundreds of times, and decide whether there is any. A full layer can jam, since a step's products need their whole size in it, which can give a false lack of growth. Growth can be very sensitive to those sizes: making one residue 7% smaller cut one cycle's a hundredfold, and giving fragments that differ only in H their own sizes, in place of one, moved some onsets by over 200 K, in several functionals alike. Growth counts as the film's where it's near its composition, the precursor doesn't go on depositing with its residues, and no one foreign solid stays favoured, with over one atom a nm² of its foreign elements on the face, through all the doses (in unlimited growth, the precursor's) of the last cycle, or of most of the last ones where they swing. One usually is after some dose, so a real film may be impure. Growth doesn't count as self-limited where a longer dose of the precursor, or of a co-reactant with Al or Zn, was found to raise the deposit steeply, to several layers. All four functionals put every checked deposition from a halide, a carbonyl or RuO4 too far uphill, by about half of its enthalpy's mean size, so a lack of growth, or etching, may be false even where they agree. This model missed our pass mark against published processes (70% of each outcome right, and temperatures within 50 K, better than guessing their median and 75% in order). So did an earlier version, whose cases guided its changes. It ran at its own doses, on flat faces, and is fitted to no case, but wasn't built blind to any. Growth counted, self-limited or not, at any temperature that the paper tried, unless one foreign solid stayed favoured. The figures are rev-vdW-DF2's. Its new cases are too few for a pass. Of 6 processes that grew the metal, it grew it in 3, but all of those are just old cases with one more dose. In 6 that grew an oxide or a nitride, it grew no metal, but nothing else either. For 7 precursors, its temperatures of decomposition were a mean 219 K from the published ones (42% of the absolute temperature; +162 K with its sign), or 120 K (23%; +40 K) if their carbon can become graphite, against 85 K for guessing their median. Many of the published ones are only upper bounds, and one is disputed. On the old cases, which are no test of the changes, it grew the metal in 19 of the 24 that did (RPBE in 4, and rev-vdW-DF2 in 2 if every adsorbate crowds every other), and wrongly in 3 of the 11 that didn't. It was off by 78 K (16%; +58 K) in 18 lowest reported temperatures of growth, against 47 K for guessing, and by 267 K (50%; +255 K) in 8 of decomposition, or 126 K (24%; +37 K) with graphite, against 86 K. Temperatures outside 50 to 650 °C count as those ends, and without graphite 9 of the 15 precursors didn't decompose below 650 °C. Most of the processes that grew the metal burn the ligands of Ru, Rh or Ir, and none confirms the model's growth from a chloride, or of a silicide or an aluminide. The model also missed our pass mark on published processes for Co, Cu, Ni, Pt, W and four nitrides, with no silicide or aluminide among them. They were listed beforehand, but the model was then changed after runs on closely related cycles, and a few weren't calculated. In rev-vdW-DF2 it grew the metal in 13 of 15 that did (7 if every adsorbate crowds every other, and 4 in RPBE), though two of those were only a Cu precursor's own decomposition. The count stayed at 13 until more of nitrogen's steps were added, which made it 14, but that came after these results had been seen, so the gain is no test. It grew the metal in just 2 of 12 more that had been set aside as poorer tests. It grew a conducting nitride in 2 of 10 that did, and only from 450 °C. Of 28 that gave an oxide, another nitride or nothing, it wrongly grew the conductor in 11 (4 with that crowding), and nothing in 14. With O₂ or O₃ as the only co-reactant, all 12 processes of Co, Cu, Ni and W really gave oxides, but it gave the metal in 7. It was off by a mean 122 K (23% of the absolute temperature; +89 K with its sign) in 11 lowest reported temperatures of growth, most of all on the nitrides, against 79 K for guessing their median. In 11 temperatures of decomposition, many only bounds and none on Cu or Ni, it was off by 264 K (51%; +264 K), or 135 K (26%; +84 K) with graphite, against 66 K. Those figures count as 650 °C the 2 that didn't grow below that, and the 7 that didn't decompose (1 with graphite)."], "members": [{"member": "Ta((CH3)3CN)(N(CH3)2)3", "note": "No temperature can be given in rev-vdW-DF2 and RPBE. Any metal from the precursor by itself grows at this compound face's rates, though it would soon cover the face, so such growth may be false. The precursor's carbon has no sink in the model's main runs, so any that stays shuts the face, and limits the growth by assumption. A lack of deposition by the precursor alone, or a window's upper end, is therefore no sign that it's stable. In the other limit, if its carbon can also become graphite with no barrier, which may be too easy, the precursor alone still stops up to 650 °C in rev-vdW-DF2. Other residues, or fragments that don't reach bare C, can still shut the face, so that is no sign of stability either. Near or below the simulated amounts of N*, DFT's layers rebuild the face or react, so their saturation is unsure, and a real face may go on reacting.", "r²SCAN+rVV10": 823.0, "optB88-vdW": 923.0}, {"member": "Ta(CH3)3Cl2", "note": "No temperature can be given in rev-vdW-DF2, r²SCAN+rVV10, optB88-vdW and RPBE. The precursor's carbon has no sink in the model's main runs, so any that stays shuts the face, and limits the growth by assumption. A lack of deposition by the precursor alone, or a window's upper end, is therefore no sign that it's stable. In the other limit, if its carbon can also become graphite with no barrier, which may be too easy, the precursor alone first goes on depositing at 300 °C in rev-vdW-DF2. Only bare C atoms and chains become graphite, so any other fragments can jam the face, and delay that by over 100 K. Near or below the simulated amounts of Cl*, DFT's layers rebuild the face or react, so their saturation is unsure, and a real face may go on reacting."}, {"member": "Ta(CH3O)5", "note": "No temperature can be given in r²SCAN+rVV10, optB88-vdW and RPBE. With shared crowding, none. Any metal from the precursor by itself grows at this compound face's rates, though it would soon cover the face, so such growth may be false. The precursor's carbon has no sink in the model's main runs, so any that stays shuts the face, and limits the growth by assumption. A lack of deposition by the precursor alone, or a window's upper end, is therefore no sign that it's stable. In the other limit, if its carbon can also become graphite with no barrier, which may be too easy, the precursor alone still stops up to 650 °C in rev-vdW-DF2. Other residues, or fragments that don't reach bare C, can still shut the face, so that is no sign of stability either. Near or below the simulated amounts of O*, DFT's layers rebuild the face or react, so their saturation is unsure, and a real face may go on reacting.", "rev-vdW-DF2": 773.0}, {"member": "Ta(N(CH3)2)5", "note": "No temperature can be given in rev-vdW-DF2, optB88-vdW and RPBE. Any metal from the precursor by itself grows at this compound face's rates, though it would soon cover the face, so such growth may be false. The precursor's carbon has no sink in the model's main runs, so any that stays shuts the face, and limits the growth by assumption. A lack of deposition by the precursor alone, or a window's upper end, is therefore no sign that it's stable. In the other limit, if its carbon can also become graphite with no barrier, which may be too easy, the precursor alone still stops up to 650 °C in rev-vdW-DF2. Other residues, or fragments that don't reach bare C, can still shut the face, so that is no sign of stability either. Near or below the simulated amounts of N*, DFT's layers rebuild the face or react, so their saturation is unsure, and a real face may go on reacting.", "r²SCAN+rVV10": 898.0}, {"member": "TaBr5", "note": "None up to 923 K in rev-vdW-DF2, r²SCAN+rVV10, optB88-vdW and RPBE. "}, {"member": "TaCl5", "note": "None up to 923 K in rev-vdW-DF2, r²SCAN+rVV10, optB88-vdW and RPBE. Near or below the simulated amounts of Cl*, DFT's layers rebuild the face or react, so their saturation is unsure, and a real face may go on reacting."}, {"member": "TaCp(CO)4", "note": "No temperature can be given in rev-vdW-DF2, r²SCAN+rVV10, optB88-vdW and RPBE. The precursor's carbon has no sink in the model's main runs, so any that stays shuts the face, and limits the growth by assumption. A lack of deposition by the precursor alone, or a window's upper end, is therefore no sign that it's stable. In the other limit, if its carbon can also become graphite with no barrier, which may be too easy, the precursor alone still stops up to 650 °C in rev-vdW-DF2. Other residues, or fragments that don't reach bare C, can still shut the face, so that is no sign of stability either. Near or below the simulated amounts of Ta(Cp)*, DFT's layers rebuild the face or react, so their saturation is unsure, and a real face may go on reacting."}, {"member": "TaF5", "note": "None up to 923 K in rev-vdW-DF2, r²SCAN+rVV10, optB88-vdW and RPBE. "}, {"member": "TaH3Cp2", "note": "No temperature can be given in rev-vdW-DF2, r²SCAN+rVV10, optB88-vdW and RPBE. The precursor's carbon has no sink in the model's main runs, so any that stays shuts the face, and limits the growth by assumption. A lack of deposition by the precursor alone, or a window's upper end, is therefore no sign that it's stable. In the other limit, if its carbon can also become graphite with no barrier, which may be too easy, the precursor alone still stops up to 650 °C in rev-vdW-DF2. Other residues, or fragments that don't reach bare C, can still shut the face, so that is no sign of stability either. Near or below the simulated amounts of Ta(Cp)*, DFT's layers rebuild the face or react, so their saturation is unsure, and a real face may go on reacting."}, {"member": "TaI5", "note": "None up to 923 K in rev-vdW-DF2, r²SCAN+rVV10 and optB88-vdW. Any metal from the precursor by itself grows at this compound face's rates, though it would soon cover the face, so such growth may be false. TaI4 leaves as fast as its vapour pressure in the model allows at 150 °C in rev-vdW-DF2; 125 °C in r²SCAN+rVV10; 200 °C in optB88-vdW. That rate is an upper bound, and the pressure can be several powers of ten off, so any etching, onset or end of growth there is unsure. In rev-vdW-DF2 TaI5's dose is over 10,000 times its vapour pressure at 50 °C, so it would probably just condense there. The model doesn't let it, so any growth there may be false.", "RPBE": 773.0}]}, {"quantity": "the lowest temperature at which one dose of the precursor by itself leaves a C atom a nm² in broken ligands, in K", "methods_and_checks": ["Our own mean-field simulations of thermal ALD on one face of the film, every 25 °C from 50 to 650 °C, with rate constants from plane-wave DFT: rev-vdW-DF2's structures and vibrations, and each functional's single points. Doses are 10 Pa of the precursor for 2 s and 100 Pa of each co-reactant for 10 s. optB88-vdW is close kin to rev-vdW-DF2, and RPBE has no dispersion, which can give a molecule a false barrier to landing. The model has only the film's own surface and buries free carbon only where a quantity says so, so it can miss the decomposition that ends a real window. It assumes that by-products never return, so that an uphill cycle can run, that a dose of Si or B limits itself, and that just one layer of a compound film can react in a cycle, and mixes freely. It also assumes that H and a co-reactant's own species don't crowd the precursor's, though in DFT's layers they do. Many windows rest on that, so a note gives rev-vdW-DF2's value with shared crowding where it differs. Each cycle has its own list of steps, whose choice can change a carbon-bearing precursor's growth hundreds of times, and decide whether there is any. A full layer can jam, since a step's products need their whole size in it, which can give a false lack of growth. Growth can be very sensitive to those sizes: making one residue 7% smaller cut one cycle's a hundredfold, and giving fragments that differ only in H their own sizes, in place of one, moved some onsets by over 200 K, in several functionals alike. Growth counts as the film's where it's near its composition, the precursor doesn't go on depositing with its residues, and no one foreign solid stays favoured, with over one atom a nm² of its foreign elements on the face, through all the doses (in unlimited growth, the precursor's) of the last cycle, or of most of the last ones where they swing. One usually is after some dose, so a real film may be impure. Growth doesn't count as self-limited where a longer dose of the precursor, or of a co-reactant with Al or Zn, was found to raise the deposit steeply, to several layers. All four functionals put every checked deposition from a halide, a carbonyl or RuO4 too far uphill, by about half of its enthalpy's mean size, so a lack of growth, or etching, may be false even where they agree. This model missed our pass mark against published processes (70% of each outcome right, and temperatures within 50 K, better than guessing their median and 75% in order). So did an earlier version, whose cases guided its changes. It ran at its own doses, on flat faces, and is fitted to no case, but wasn't built blind to any. Growth counted, self-limited or not, at any temperature that the paper tried, unless one foreign solid stayed favoured. The figures are rev-vdW-DF2's. Its new cases are too few for a pass. Of 6 processes that grew the metal, it grew it in 3, but all of those are just old cases with one more dose. In 6 that grew an oxide or a nitride, it grew no metal, but nothing else either. For 7 precursors, its temperatures of decomposition were a mean 219 K from the published ones (42% of the absolute temperature; +162 K with its sign), or 120 K (23%; +40 K) if their carbon can become graphite, against 85 K for guessing their median. Many of the published ones are only upper bounds, and one is disputed. On the old cases, which are no test of the changes, it grew the metal in 19 of the 24 that did (RPBE in 4, and rev-vdW-DF2 in 2 if every adsorbate crowds every other), and wrongly in 3 of the 11 that didn't. It was off by 78 K (16%; +58 K) in 18 lowest reported temperatures of growth, against 47 K for guessing, and by 267 K (50%; +255 K) in 8 of decomposition, or 126 K (24%; +37 K) with graphite, against 86 K. Temperatures outside 50 to 650 °C count as those ends, and without graphite 9 of the 15 precursors didn't decompose below 650 °C. Most of the processes that grew the metal burn the ligands of Ru, Rh or Ir, and none confirms the model's growth from a chloride, or of a silicide or an aluminide. The model also missed our pass mark on published processes for Co, Cu, Ni, Pt, W and four nitrides, with no silicide or aluminide among them. They were listed beforehand, but the model was then changed after runs on closely related cycles, and a few weren't calculated. In rev-vdW-DF2 it grew the metal in 13 of 15 that did (7 if every adsorbate crowds every other, and 4 in RPBE), though two of those were only a Cu precursor's own decomposition. The count stayed at 13 until more of nitrogen's steps were added, which made it 14, but that came after these results had been seen, so the gain is no test. It grew the metal in just 2 of 12 more that had been set aside as poorer tests. It grew a conducting nitride in 2 of 10 that did, and only from 450 °C. Of 28 that gave an oxide, another nitride or nothing, it wrongly grew the conductor in 11 (4 with that crowding), and nothing in 14. With O₂ or O₃ as the only co-reactant, all 12 processes of Co, Cu, Ni and W really gave oxides, but it gave the metal in 7. It was off by a mean 122 K (23% of the absolute temperature; +89 K with its sign) in 11 lowest reported temperatures of growth, most of all on the nitrides, against 79 K for guessing their median. In 11 temperatures of decomposition, many only bounds and none on Cu or Ni, it was off by 264 K (51%; +264 K), or 135 K (26%; +84 K) with graphite, against 66 K. Those figures count as 650 °C the 2 that didn't grow below that, and the 7 that didn't decompose (1 with graphite)."], "members": [{"member": "Ta((CH3)3CN)(N(CH3)2)3", "note": "None up to 923 K in RPBE. Perhaps lower in rev-vdW-DF2, r²SCAN+rVV10 and optB88-vdW. With shared crowding, 373 K. Any metal from the precursor by itself grows at this compound face's rates, though it would soon cover the face, so such growth may be false. The precursor's carbon has no sink in the model's main runs, so any that stays shuts the face, and limits the growth by assumption. A lack of deposition by the precursor alone, or a window's upper end, is therefore no sign that it's stable. In the other limit, if its carbon can also become graphite with no barrier, which may be too easy, the precursor alone still stops up to 650 °C in rev-vdW-DF2. Other residues, or fragments that don't reach bare C, can still shut the face, so that is no sign of stability either. Near or below the simulated amounts of N*, DFT's layers rebuild the face or react, so their saturation is unsure, and a real face may go on reacting.", "rev-vdW-DF2": 323.0, "r²SCAN+rVV10": 323.0, "optB88-vdW": 323.0}, {"member": "Ta(CH3)3Cl2", "note": "None up to 923 K in RPBE. Perhaps lower in rev-vdW-DF2, r²SCAN+rVV10 and optB88-vdW. The precursor's carbon has no sink in the model's main runs, so any that stays shuts the face, and limits the growth by assumption. A lack of deposition by the precursor alone, or a window's upper end, is therefore no sign that it's stable. In the other limit, if its carbon can also become graphite with no barrier, which may be too easy, the precursor alone first goes on depositing at 300 °C in rev-vdW-DF2. Only bare C atoms and chains become graphite, so any other fragments can jam the face, and delay that by over 100 K. Near or below the simulated amounts of Cl*, DFT's layers rebuild the face or react, so their saturation is unsure, and a real face may go on reacting.", "rev-vdW-DF2": 323.0, "r²SCAN+rVV10": 323.0, "optB88-vdW": 323.0}, {"member": "Ta(CH3O)5", "note": "None up to 923 K in RPBE. Perhaps lower in rev-vdW-DF2 and optB88-vdW. With shared crowding, 423 K. Any metal from the precursor by itself grows at this compound face's rates, though it would soon cover the face, so such growth may be false. The precursor's carbon has no sink in the model's main runs, so any that stays shuts the face, and limits the growth by assumption. A lack of deposition by the precursor alone, or a window's upper end, is therefore no sign that it's stable. In the other limit, if its carbon can also become graphite with no barrier, which may be too easy, the precursor alone still stops up to 650 °C in rev-vdW-DF2. Other residues, or fragments that don't reach bare C, can still shut the face, so that is no sign of stability either. Near or below the simulated amounts of O*, DFT's layers rebuild the face or react, so their saturation is unsure, and a real face may go on reacting.", "rev-vdW-DF2": 323.0, "r²SCAN+rVV10": 348.0, "optB88-vdW": 323.0}, {"member": "Ta(N(CH3)2)5", "note": "None up to 923 K in RPBE. Perhaps lower in rev-vdW-DF2 and r²SCAN+rVV10. Any metal from the precursor by itself grows at this compound face's rates, though it would soon cover the face, so such growth may be false. The precursor's carbon has no sink in the model's main runs, so any that stays shuts the face, and limits the growth by assumption. A lack of deposition by the precursor alone, or a window's upper end, is therefore no sign that it's stable. In the other limit, if its carbon can also become graphite with no barrier, which may be too easy, the precursor alone still stops up to 650 °C in rev-vdW-DF2. Other residues, or fragments that don't reach bare C, can still shut the face, so that is no sign of stability either. Near or below the simulated amounts of N*, DFT's layers rebuild the face or react, so their saturation is unsure, and a real face may go on reacting.", "rev-vdW-DF2": 323.0, "r²SCAN+rVV10": 323.0, "optB88-vdW": 348.0}, {"member": "TaCp(CO)4", "note": "None up to 923 K in RPBE. The precursor's carbon has no sink in the model's main runs, so any that stays shuts the face, and limits the growth by assumption. A lack of deposition by the precursor alone, or a window's upper end, is therefore no sign that it's stable. In the other limit, if its carbon can also become graphite with no barrier, which may be too easy, the precursor alone still stops up to 650 °C in rev-vdW-DF2. Other residues, or fragments that don't reach bare C, can still shut the face, so that is no sign of stability either. Near or below the simulated amounts of Ta(Cp)*, DFT's layers rebuild the face or react, so their saturation is unsure, and a real face may go on reacting.", "rev-vdW-DF2": 548.0, "r²SCAN+rVV10": 598.0, "optB88-vdW": 598.0}, {"member": "TaH3Cp2", "note": "None up to 923 K in RPBE. Perhaps lower in rev-vdW-DF2 and r²SCAN+rVV10. With shared crowding, 348 K. The precursor's carbon has no sink in the model's main runs, so any that stays shuts the face, and limits the growth by assumption. A lack of deposition by the precursor alone, or a window's upper end, is therefore no sign that it's stable. In the other limit, if its carbon can also become graphite with no barrier, which may be too easy, the precursor alone still stops up to 650 °C in rev-vdW-DF2. Other residues, or fragments that don't reach bare C, can still shut the face, so that is no sign of stability either. Near or below the simulated amounts of Ta(Cp)*, DFT's layers rebuild the face or react, so their saturation is unsure, and a real face may go on reacting.", "rev-vdW-DF2": 323.0, "r²SCAN+rVV10": 323.0, "optB88-vdW": 348.0}], "agreement": {"margin": 25.0, "all methods": {"on_each_member's_sign": {"agree": 6, "disagree": 0}, "on_each_pair's_order": {"agree": 5, "disagree": 0, "too_close_to_tell": 10}}, "r²SCAN+rVV10 against rev-vdW-DF2": {"on_each_member's_sign": {"agree": 6, "disagree": 0}, "on_each_pair's_order": {"agree": 5, "disagree": 0, "too_close_to_tell": 10}, "mean_difference": 12.5, "mean_absolute_difference_as_percent_of_the_mean_size": 3.5, "mean_absolute_difference_in_changes_between_members_as_percent_of_their_mean_size": 28.9}, "optB88-vdW against rev-vdW-DF2": {"on_each_member's_sign": {"agree": 6, "disagree": 0}, "on_each_pair's_order": {"agree": 5, "disagree": 0, "too_close_to_tell": 10}, "mean_difference": 16.7, "mean_absolute_difference_as_percent_of_the_mean_size": 4.6, "mean_absolute_difference_in_changes_between_members_as_percent_of_their_mean_size": 31.1}}}, {"quantity": "the lowest temperature at which the precursor by itself goes on depositing if its carbon can also become graphite with no barrier, in K", "methods_and_checks": ["Our own mean-field simulations of thermal ALD on one face of the film, every 25 °C from 50 to 650 °C, with rate constants from plane-wave DFT: rev-vdW-DF2's structures and vibrations, and each functional's single points. Doses are 10 Pa of the precursor for 2 s and 100 Pa of each co-reactant for 10 s. optB88-vdW is close kin to rev-vdW-DF2, and RPBE has no dispersion, which can give a molecule a false barrier to landing. The model has only the film's own surface and buries free carbon only where a quantity says so, so it can miss the decomposition that ends a real window. It assumes that by-products never return, so that an uphill cycle can run, that a dose of Si or B limits itself, and that just one layer of a compound film can react in a cycle, and mixes freely. It also assumes that H and a co-reactant's own species don't crowd the precursor's, though in DFT's layers they do. Many windows rest on that, so a note gives rev-vdW-DF2's value with shared crowding where it differs. Each cycle has its own list of steps, whose choice can change a carbon-bearing precursor's growth hundreds of times, and decide whether there is any. A full layer can jam, since a step's products need their whole size in it, which can give a false lack of growth. Growth can be very sensitive to those sizes: making one residue 7% smaller cut one cycle's a hundredfold, and giving fragments that differ only in H their own sizes, in place of one, moved some onsets by over 200 K, in several functionals alike. Growth counts as the film's where it's near its composition, the precursor doesn't go on depositing with its residues, and no one foreign solid stays favoured, with over one atom a nm² of its foreign elements on the face, through all the doses (in unlimited growth, the precursor's) of the last cycle, or of most of the last ones where they swing. One usually is after some dose, so a real film may be impure. Growth doesn't count as self-limited where a longer dose of the precursor, or of a co-reactant with Al or Zn, was found to raise the deposit steeply, to several layers. All four functionals put every checked deposition from a halide, a carbonyl or RuO4 too far uphill, by about half of its enthalpy's mean size, so a lack of growth, or etching, may be false even where they agree. This model missed our pass mark against published processes (70% of each outcome right, and temperatures within 50 K, better than guessing their median and 75% in order). So did an earlier version, whose cases guided its changes. It ran at its own doses, on flat faces, and is fitted to no case, but wasn't built blind to any. Growth counted, self-limited or not, at any temperature that the paper tried, unless one foreign solid stayed favoured. The figures are rev-vdW-DF2's. Its new cases are too few for a pass. Of 6 processes that grew the metal, it grew it in 3, but all of those are just old cases with one more dose. In 6 that grew an oxide or a nitride, it grew no metal, but nothing else either. For 7 precursors, its temperatures of decomposition were a mean 219 K from the published ones (42% of the absolute temperature; +162 K with its sign), or 120 K (23%; +40 K) if their carbon can become graphite, against 85 K for guessing their median. Many of the published ones are only upper bounds, and one is disputed. On the old cases, which are no test of the changes, it grew the metal in 19 of the 24 that did (RPBE in 4, and rev-vdW-DF2 in 2 if every adsorbate crowds every other), and wrongly in 3 of the 11 that didn't. It was off by 78 K (16%; +58 K) in 18 lowest reported temperatures of growth, against 47 K for guessing, and by 267 K (50%; +255 K) in 8 of decomposition, or 126 K (24%; +37 K) with graphite, against 86 K. Temperatures outside 50 to 650 °C count as those ends, and without graphite 9 of the 15 precursors didn't decompose below 650 °C. Most of the processes that grew the metal burn the ligands of Ru, Rh or Ir, and none confirms the model's growth from a chloride, or of a silicide or an aluminide. The model also missed our pass mark on published processes for Co, Cu, Ni, Pt, W and four nitrides, with no silicide or aluminide among them. They were listed beforehand, but the model was then changed after runs on closely related cycles, and a few weren't calculated. In rev-vdW-DF2 it grew the metal in 13 of 15 that did (7 if every adsorbate crowds every other, and 4 in RPBE), though two of those were only a Cu precursor's own decomposition. The count stayed at 13 until more of nitrogen's steps were added, which made it 14, but that came after these results had been seen, so the gain is no test. It grew the metal in just 2 of 12 more that had been set aside as poorer tests. It grew a conducting nitride in 2 of 10 that did, and only from 450 °C. Of 28 that gave an oxide, another nitride or nothing, it wrongly grew the conductor in 11 (4 with that crowding), and nothing in 14. With O₂ or O₃ as the only co-reactant, all 12 processes of Co, Cu, Ni and W really gave oxides, but it gave the metal in 7. It was off by a mean 122 K (23% of the absolute temperature; +89 K with its sign) in 11 lowest reported temperatures of growth, most of all on the nitrides, against 79 K for guessing their median. In 11 temperatures of decomposition, many only bounds and none on Cu or Ni, it was off by 264 K (51%; +264 K), or 135 K (26%; +84 K) with graphite, against 66 K. Those figures count as 650 °C the 2 that didn't grow below that, and the 7 that didn't decompose (1 with graphite)."], "members": [{"member": "Ta((CH3)3CN)(N(CH3)2)3", "note": "No temperature can be given in rev-vdW-DF2 and RPBE. Any metal from the precursor by itself grows at this compound face's rates, though it would soon cover the face, so such growth may be false. The precursor's carbon has no sink in the model's main runs, so any that stays shuts the face, and limits the growth by assumption. A lack of deposition by the precursor alone, or a window's upper end, is therefore no sign that it's stable. In the other limit, if its carbon can also become graphite with no barrier, which may be too easy, the precursor alone still stops up to 650 °C in rev-vdW-DF2. Other residues, or fragments that don't reach bare C, can still shut the face, so that is no sign of stability either. Near or below the simulated amounts of N*, DFT's layers rebuild the face or react, so their saturation is unsure, and a real face may go on reacting.", "r²SCAN+rVV10": 648.0, "optB88-vdW": 573.0}, {"member": "Ta(CH3)3Cl2", "note": "No temperature can be given in RPBE. The precursor's carbon has no sink in the model's main runs, so any that stays shuts the face, and limits the growth by assumption. A lack of deposition by the precursor alone, or a window's upper end, is therefore no sign that it's stable. In the other limit, if its carbon can also become graphite with no barrier, which may be too easy, the precursor alone first goes on depositing at 300 °C in rev-vdW-DF2. Only bare C atoms and chains become graphite, so any other fragments can jam the face, and delay that by over 100 K. Near or below the simulated amounts of Cl*, DFT's layers rebuild the face or react, so their saturation is unsure, and a real face may go on reacting.", "rev-vdW-DF2": 573.0, "r²SCAN+rVV10": 823.0, "optB88-vdW": 598.0}, {"member": "Ta(CH3O)5", "note": "No temperature can be given in rev-vdW-DF2, r²SCAN+rVV10, optB88-vdW and RPBE. Any metal from the precursor by itself grows at this compound face's rates, though it would soon cover the face, so such growth may be false. The precursor's carbon has no sink in the model's main runs, so any that stays shuts the face, and limits the growth by assumption. A lack of deposition by the precursor alone, or a window's upper end, is therefore no sign that it's stable. In the other limit, if its carbon can also become graphite with no barrier, which may be too easy, the precursor alone still stops up to 650 °C in rev-vdW-DF2. Other residues, or fragments that don't reach bare C, can still shut the face, so that is no sign of stability either. Near or below the simulated amounts of O*, DFT's layers rebuild the face or react, so their saturation is unsure, and a real face may go on reacting."}, {"member": "Ta(N(CH3)2)5", "note": "No temperature can be given in rev-vdW-DF2, optB88-vdW and RPBE. Any metal from the precursor by itself grows at this compound face's rates, though it would soon cover the face, so such growth may be false. The precursor's carbon has no sink in the model's main runs, so any that stays shuts the face, and limits the growth by assumption. A lack of deposition by the precursor alone, or a window's upper end, is therefore no sign that it's stable. In the other limit, if its carbon can also become graphite with no barrier, which may be too easy, the precursor alone still stops up to 650 °C in rev-vdW-DF2. Other residues, or fragments that don't reach bare C, can still shut the face, so that is no sign of stability either. Near or below the simulated amounts of N*, DFT's layers rebuild the face or react, so their saturation is unsure, and a real face may go on reacting.", "r²SCAN+rVV10": 898.0}, {"member": "TaCp(CO)4", "note": "No temperature can be given in rev-vdW-DF2, r²SCAN+rVV10, optB88-vdW and RPBE. The precursor's carbon has no sink in the model's main runs, so any that stays shuts the face, and limits the growth by assumption. A lack of deposition by the precursor alone, or a window's upper end, is therefore no sign that it's stable. In the other limit, if its carbon can also become graphite with no barrier, which may be too easy, the precursor alone still stops up to 650 °C in rev-vdW-DF2. Other residues, or fragments that don't reach bare C, can still shut the face, so that is no sign of stability either. Near or below the simulated amounts of Ta(Cp)*, DFT's layers rebuild the face or react, so their saturation is unsure, and a real face may go on reacting."}, {"member": "TaH3Cp2", "note": "No temperature can be given in rev-vdW-DF2, r²SCAN+rVV10, optB88-vdW and RPBE. The precursor's carbon has no sink in the model's main runs, so any that stays shuts the face, and limits the growth by assumption. A lack of deposition by the precursor alone, or a window's upper end, is therefore no sign that it's stable. In the other limit, if its carbon can also become graphite with no barrier, which may be too easy, the precursor alone still stops up to 650 °C in rev-vdW-DF2. Other residues, or fragments that don't reach bare C, can still shut the face, so that is no sign of stability either. Near or below the simulated amounts of Ta(Cp)*, DFT's layers rebuild the face or react, so their saturation is unsure, and a real face may go on reacting."}], "agreement": {"margin": 25.0, "all methods": {"on_each_member's_sign": {"agree": 2, "disagree": 0}, "on_each_pair's_order": {"agree": 0, "disagree": 0, "too_close_to_tell": 1}}, "optB88-vdW against r²SCAN+rVV10": {"on_each_member's_sign": {"agree": 2, "disagree": 0}, "on_each_pair's_order": {"agree": 0, "disagree": 0, "too_close_to_tell": 1}, "mean_difference": -150.0, "mean_absolute_difference_as_percent_of_the_mean_size": 20.4, "mean_absolute_difference_in_changes_between_members_as_percent_of_their_mean_size": 85.7}}}, {"quantity": "the width of the film's window of self-limited growth up to 400 °C, in K (25 for each temperature in it)", "methods_and_checks": ["Our own mean-field simulations of thermal ALD on one face of the film, every 25 °C from 50 to 650 °C, with rate constants from plane-wave DFT: rev-vdW-DF2's structures and vibrations, and each functional's single points. Doses are 10 Pa of the precursor for 2 s and 100 Pa of each co-reactant for 10 s. optB88-vdW is close kin to rev-vdW-DF2, and RPBE has no dispersion, which can give a molecule a false barrier to landing. The model has only the film's own surface and buries free carbon only where a quantity says so, so it can miss the decomposition that ends a real window. It assumes that by-products never return, so that an uphill cycle can run, that a dose of Si or B limits itself, and that just one layer of a compound film can react in a cycle, and mixes freely. It also assumes that H and a co-reactant's own species don't crowd the precursor's, though in DFT's layers they do. Many windows rest on that, so a note gives rev-vdW-DF2's value with shared crowding where it differs. Each cycle has its own list of steps, whose choice can change a carbon-bearing precursor's growth hundreds of times, and decide whether there is any. A full layer can jam, since a step's products need their whole size in it, which can give a false lack of growth. Growth can be very sensitive to those sizes: making one residue 7% smaller cut one cycle's a hundredfold, and giving fragments that differ only in H their own sizes, in place of one, moved some onsets by over 200 K, in several functionals alike. Growth counts as the film's where it's near its composition, the precursor doesn't go on depositing with its residues, and no one foreign solid stays favoured, with over one atom a nm² of its foreign elements on the face, through all the doses (in unlimited growth, the precursor's) of the last cycle, or of most of the last ones where they swing. One usually is after some dose, so a real film may be impure. Growth doesn't count as self-limited where a longer dose of the precursor, or of a co-reactant with Al or Zn, was found to raise the deposit steeply, to several layers. All four functionals put every checked deposition from a halide, a carbonyl or RuO4 too far uphill, by about half of its enthalpy's mean size, so a lack of growth, or etching, may be false even where they agree. This model missed our pass mark against published processes (70% of each outcome right, and temperatures within 50 K, better than guessing their median and 75% in order). So did an earlier version, whose cases guided its changes. It ran at its own doses, on flat faces, and is fitted to no case, but wasn't built blind to any. Growth counted, self-limited or not, at any temperature that the paper tried, unless one foreign solid stayed favoured. The figures are rev-vdW-DF2's. Its new cases are too few for a pass. Of 6 processes that grew the metal, it grew it in 3, but all of those are just old cases with one more dose. In 6 that grew an oxide or a nitride, it grew no metal, but nothing else either. For 7 precursors, its temperatures of decomposition were a mean 219 K from the published ones (42% of the absolute temperature; +162 K with its sign), or 120 K (23%; +40 K) if their carbon can become graphite, against 85 K for guessing their median. Many of the published ones are only upper bounds, and one is disputed. On the old cases, which are no test of the changes, it grew the metal in 19 of the 24 that did (RPBE in 4, and rev-vdW-DF2 in 2 if every adsorbate crowds every other), and wrongly in 3 of the 11 that didn't. It was off by 78 K (16%; +58 K) in 18 lowest reported temperatures of growth, against 47 K for guessing, and by 267 K (50%; +255 K) in 8 of decomposition, or 126 K (24%; +37 K) with graphite, against 86 K. Temperatures outside 50 to 650 °C count as those ends, and without graphite 9 of the 15 precursors didn't decompose below 650 °C. Most of the processes that grew the metal burn the ligands of Ru, Rh or Ir, and none confirms the model's growth from a chloride, or of a silicide or an aluminide. The model also missed our pass mark on published processes for Co, Cu, Ni, Pt, W and four nitrides, with no silicide or aluminide among them. They were listed beforehand, but the model was then changed after runs on closely related cycles, and a few weren't calculated. In rev-vdW-DF2 it grew the metal in 13 of 15 that did (7 if every adsorbate crowds every other, and 4 in RPBE), though two of those were only a Cu precursor's own decomposition. The count stayed at 13 until more of nitrogen's steps were added, which made it 14, but that came after these results had been seen, so the gain is no test. It grew the metal in just 2 of 12 more that had been set aside as poorer tests. It grew a conducting nitride in 2 of 10 that did, and only from 450 °C. Of 28 that gave an oxide, another nitride or nothing, it wrongly grew the conductor in 11 (4 with that crowding), and nothing in 14. With O₂ or O₃ as the only co-reactant, all 12 processes of Co, Cu, Ni and W really gave oxides, but it gave the metal in 7. It was off by a mean 122 K (23% of the absolute temperature; +89 K with its sign) in 11 lowest reported temperatures of growth, most of all on the nitrides, against 79 K for guessing their median. In 11 temperatures of decomposition, many only bounds and none on Cu or Ni, it was off by 264 K (51%; +264 K), or 135 K (26%; +84 K) with graphite, against 66 K. Those figures count as 650 °C the 2 that didn't grow below that, and the 7 that didn't decompose (1 with graphite)."], "members": [{"member": "Ta((CH3)3CN)(N(CH3)2)3", "note": "Any metal from the precursor by itself grows at this compound face's rates, though it would soon cover the face, so such growth may be false. The precursor's carbon has no sink in the model's main runs, so any that stays shuts the face, and limits the growth by assumption. A lack of deposition by the precursor alone, or a window's upper end, is therefore no sign that it's stable. In the other limit, if its carbon can also become graphite with no barrier, which may be too easy, the precursor alone still stops up to 650 °C in rev-vdW-DF2. Other residues, or fragments that don't reach bare C, can still shut the face, so that is no sign of stability either. Near or below the simulated amounts of N*, DFT's layers rebuild the face or react, so their saturation is unsure, and a real face may go on reacting.", "rev-vdW-DF2": 0.0, "r²SCAN+rVV10": 0.0, "optB88-vdW": 0.0, "RPBE": 0.0}, {"member": "Ta(CH3)3Cl2", "note": "The precursor's carbon has no sink in the model's main runs, so any that stays shuts the face, and limits the growth by assumption. A lack of deposition by the precursor alone, or a window's upper end, is therefore no sign that it's stable. In the other limit, if its carbon can also become graphite with no barrier, which may be too easy, the precursor alone first goes on depositing at 300 °C in rev-vdW-DF2. Only bare C atoms and chains become graphite, so any other fragments can jam the face, and delay that by over 100 K. Up to 400 °C the film is etched as TaCl5 in only some functionals (400 °C in optB88-vdW), so that may be their error. Near or below the simulated amounts of Cl*, DFT's layers rebuild the face or react, so their saturation is unsure, and a real face may go on reacting.", "rev-vdW-DF2": 0.0, "r²SCAN+rVV10": 0.0, "optB88-vdW": 0.0, "RPBE": 0.0}, {"member": "Ta(CH3O)5", "note": "Any metal from the precursor by itself grows at this compound face's rates, though it would soon cover the face, so such growth may be false. The precursor's carbon has no sink in the model's main runs, so any that stays shuts the face, and limits the growth by assumption. A lack of deposition by the precursor alone, or a window's upper end, is therefore no sign that it's stable. In the other limit, if its carbon can also become graphite with no barrier, which may be too easy, the precursor alone still stops up to 650 °C in rev-vdW-DF2. Other residues, or fragments that don't reach bare C, can still shut the face, so that is no sign of stability either. Near or below the simulated amounts of Cl* and O*, DFT's layers rebuild the face or react, so their saturation is unsure, and a real face may go on reacting.", "rev-vdW-DF2": 0.0, "r²SCAN+rVV10": 0.0, "optB88-vdW": 0.0, "RPBE": 0.0}, {"member": "Ta(N(CH3)2)5", "note": "Any metal from the precursor by itself grows at this compound face's rates, though it would soon cover the face, so such growth may be false. The precursor's carbon has no sink in the model's main runs, so any that stays shuts the face, and limits the growth by assumption. A lack of deposition by the precursor alone, or a window's upper end, is therefore no sign that it's stable. In the other limit, if its carbon can also become graphite with no barrier, which may be too easy, the precursor alone still stops up to 650 °C in rev-vdW-DF2. Other residues, or fragments that don't reach bare C, can still shut the face, so that is no sign of stability either. Near or below the simulated amounts of Cl* and N*, DFT's layers rebuild the face or react, so their saturation is unsure, and a real face may go on reacting.", "rev-vdW-DF2": 0.0, "r²SCAN+rVV10": 0.0, "optB88-vdW": 0.0, "RPBE": 0.0}, {"member": "TaBr5", "note": "In rev-vdW-DF2 at 400 °C a dose converts or removes nearly all of the main solid in the one layer within reach, so with a deeper reach it might go on. Near or below the simulated amounts of Cl*, DFT's layers rebuild the face or react, so their saturation is unsure, and a real face may go on reacting.", "rev-vdW-DF2": 0.0, "r²SCAN+rVV10": 0.0, "optB88-vdW": 0.0, "RPBE": 0.0}, {"member": "TaCl5", "note": "Near or below the simulated amounts of Cl*, DFT's layers rebuild the face or react, so their saturation is unsure, and a real face may go on reacting.", "rev-vdW-DF2": 0.0, "r²SCAN+rVV10": 0.0, "optB88-vdW": 0.0, "RPBE": 0.0}, {"member": "TaCp(CO)4", "note": "The precursor's carbon has no sink in the model's main runs, so any that stays shuts the face, and limits the growth by assumption. A lack of deposition by the precursor alone, or a window's upper end, is therefore no sign that it's stable. In the other limit, if its carbon can also become graphite with no barrier, which may be too easy, the precursor alone still stops up to 650 °C in rev-vdW-DF2. Other residues, or fragments that don't reach bare C, can still shut the face, so that is no sign of stability either. Near or below the simulated amounts of Ta(Cp)* and Cl*, DFT's layers rebuild the face or react, so their saturation is unsure, and a real face may go on reacting.", "rev-vdW-DF2": 0.0, "r²SCAN+rVV10": 0.0, "optB88-vdW": 0.0, "RPBE": 0.0}, {"member": "TaF5", "note": "Up to 400 °C the film is etched as TaCl5 in only some functionals (325 to 350 and 400 °C in rev-vdW-DF2; 300 to 400 °C in optB88-vdW), so that may be their error. Whether the film grows up to 400 °C in rev-vdW-DF2 is reversed if a metal atom can join or leave the film with one halogen, as at a kink. Near or below the simulated amounts of Cl*, DFT's layers rebuild the face or react, so their saturation is unsure, and a real face may go on reacting.", "rev-vdW-DF2": 0.0, "r²SCAN+rVV10": 0.0, "optB88-vdW": 0.0, "RPBE": 0.0}, {"member": "TaH3Cp2", "note": "The precursor's carbon has no sink in the model's main runs, so any that stays shuts the face, and limits the growth by assumption. A lack of deposition by the precursor alone, or a window's upper end, is therefore no sign that it's stable. In the other limit, if its carbon can also become graphite with no barrier, which may be too easy, the precursor alone still stops up to 650 °C in rev-vdW-DF2. Other residues, or fragments that don't reach bare C, can still shut the face, so that is no sign of stability either. Near or below the simulated amounts of Ta(Cp)*, DFT's layers rebuild the face or react, so their saturation is unsure, and a real face may go on reacting.", "rev-vdW-DF2": 0.0, "r²SCAN+rVV10": 0.0, "optB88-vdW": 0.0, "RPBE": 0.0}, {"member": "TaI5", "note": "Any metal from the precursor by itself grows at this compound face's rates, though it would soon cover the face, so such growth may be false. TaI4 leaves as fast as its vapour pressure in the model allows at 150 °C in rev-vdW-DF2; 125 to 150 °C in r²SCAN+rVV10; 200 °C in optB88-vdW. That rate is an upper bound, and the pressure can be several powers of ten off, so any etching, onset or end of growth there is unsure. In rev-vdW-DF2 TaI5's dose is over 10,000 times its vapour pressure at 50 °C, so it would probably just condense there. The model doesn't let it, so any growth there may be false. In rev-vdW-DF2 at 300 to 400 °C a dose converts or removes nearly all of the main solid in the one layer within reach, so with a deeper reach it might go on. Near or below the simulated amounts of Cl*, DFT's layers rebuild the face or react, so their saturation is unsure, and a real face may go on reacting.", "rev-vdW-DF2": 0.0, "r²SCAN+rVV10": 0.0, "optB88-vdW": 0.0, "RPBE": 0.0}], "agreement": {"margin": 25.0, "all methods but RPBE": {"on_each_member's_sign": {"agree": 0, "disagree": 0, "too_close_to_tell": 10}, "on_each_pair's_order": {"agree": 0, "disagree": 0, "too_close_to_tell": 45}}, "all methods": {"on_each_member's_sign": {"agree": 0, "disagree": 0, "too_close_to_tell": 10}, "on_each_pair's_order": {"agree": 0, "disagree": 0, "too_close_to_tell": 45}}, "r²SCAN+rVV10 against rev-vdW-DF2": {"on_each_member's_sign": {"agree": 0, "disagree": 0, "too_close_to_tell": 10}, "on_each_pair's_order": {"agree": 0, "disagree": 0, "too_close_to_tell": 45}, "mean_difference": 0.0, "mean_absolute_difference_as_percent_of_the_mean_size": null, "mean_absolute_difference_in_changes_between_members_as_percent_of_their_mean_size": null}, "optB88-vdW against rev-vdW-DF2": {"on_each_member's_sign": {"agree": 0, "disagree": 0, "too_close_to_tell": 10}, "on_each_pair's_order": {"agree": 0, "disagree": 0, "too_close_to_tell": 45}, "mean_difference": 0.0, "mean_absolute_difference_as_percent_of_the_mean_size": null, "mean_absolute_difference_in_changes_between_members_as_percent_of_their_mean_size": null}, "RPBE against rev-vdW-DF2": {"on_each_member's_sign": {"agree": 0, "disagree": 0, "too_close_to_tell": 10}, "on_each_pair's_order": {"agree": 0, "disagree": 0, "too_close_to_tell": 45}, "mean_difference": 0.0, "mean_absolute_difference_as_percent_of_the_mean_size": null, "mean_absolute_difference_in_changes_between_members_as_percent_of_their_mean_size": null}}}]}